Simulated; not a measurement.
{"formula": "Ge(PO4)F", "space_group": "Pnma", "property": "lattice thermal conductivity", "of": {"temperature_K": 300}, "method": {"name": "the phonons' Boltzmann equation with three-phonon, four-phonon and isotope scattering, and wave-like tunnelling between branches, on forces from r²SCAN", "program": "The DFT code, phono3py 4.13 and FourPhonon 1.3, with our own scripts for the force constants", "known_error": "In our test of r²SCAN near 300 K on 44 crystals that are bonded in three dimensions, it lay typically 13% above single crystals' measured values and 50% above polycrystals', and one in ten was off by a factor of 2."}, "notes": ["The crystal is taken as perfectly ordered, and any mixing of its elements on one kind of site, as in a solid solution, would usually lower the conductivity, and greatly if their masses differ widely.", "The conductivity is a mean over directions, for the perfect lattice as it is at 0 K, whether or not that survives to this temperature.", "The force constants were fitted to the forces in 50 randomly displaced supercells, with Born charges found by perturbation theory with r²SCAN.", "The strongest bonds set the cubic forces' share, which says little of a loosely held atom.", "The carriers' medians are weighted by the heat that each mode carries, and that of the free path needn't be the product of the other two. These medians follow whichever modes still carry the heat, so more scattering can raise them.", "The carriers' speed along a direction is only its part that way, and the figures that name no direction are of the mean.", "Branches are counted from the lowest at each wavevector.", "The phonons' mesh has 175 wavevectors, and a listed mode's share of the heat is that of all its equivalent wavevectors together. The modes nearest Γ also stand for the longer waves that the mesh misses, so their shares, and those of the lowest frequencies, depend on the mesh.", "Tunnelling between branches is in the conductivity, and is left out of the shares of the heat and of the medians.", "An element's sites are numbered in the order in which the structure lists them.", "Wavevectors q are in the reciprocal axes of the conventional cell.", "The remaining notes are on the crystal's structure and ground state.", "The gap in r²SCAN is typically 20 to 30% too narrow, by our tests."], "values": {"conductivity_W_per_m_K": 8.8, "conductivity_by_axis_W_per_m_K": {"a": 9.1, "b": 12, "c": 5.6}, "isotopically_pure_conductivity_W_per_m_K": 8.9, "conductivity_in_100_nm_grains_W_per_m_K": 6.0, "conductivity_by_axis_within_one_100_nm_grain_W_per_m_K": {"a": 6.1, "b": 8.4, "c": 3.5}, "frequency_below_which_heat_is_carried_in_100_nm_grains_cm-1": {"50%": 103, "90%": 313}, "percent_of_heat_by_the_lowest_three_branches_in_100_nm_grains": 49, "lattice_thermal_diffusivity_mm2_per_s": 3.6, "isochoric_heat_capacity_MJ_per_m3_K": 2.47, "heat_carriers": {"median_free_path_nm": 33, "median_speed_km_per_s": 3.6, "median_lifetime_ps": 7.8, "percent_of_heat_capacity_that_carries_half_the_heat": 0.97}, "heat_carriers_along_the_best_direction": {"median_speed_km_per_s": 3.5, "median_lifetime_ps": 5.7, "percent_of_heat_capacity_that_carries_half_the_heat": 0.88}, "heat_carriers_along_the_worst_direction": {"median_speed_km_per_s": 2.5, "median_lifetime_ps": 16, "percent_of_heat_capacity_that_carries_half_the_heat": 0.23}, "frequency_below_which_heat_is_carried_cm-1": {"50%": 86, "90%": 224}, "percent_of_heat_by_frequency_cm-1": {"0 to 50": 26, "50 to 100": 37, "100 to 150": 17, "150 to 200": 8, "200 to 250": 3, "250 to 300": 2, "300 to 350": 2, "350 to 400": 1, "over 400": 4}, "percent_of_heat_by_branch": {"1": 17, "2": 27, "3": 20, "4": 6, "5": 1, "6": 3, "7 to 84": 26}, "modes_that_carry_the_most_heat": [{"branch": 2, "at": "q = (0, 1/7, 0)", "equivalent_wavevectors": 2, "frequency_cm-1": 30, "speed_km_per_s": 3.7, "lifetime_ps": 94, "percent_of_heat": 3.6}, {"branch": 3, "at": "q = (0, 1/7, 0)", "equivalent_wavevectors": 2, "frequency_cm-1": 76, "speed_km_per_s": 8.9, "lifetime_ps": 16, "percent_of_heat": 3.5}, {"branch": 1, "at": "q = (1/5, 0, 0)", "equivalent_wavevectors": 2, "frequency_cm-1": 35, "speed_km_per_s": 3.6, "lifetime_ps": 73, "percent_of_heat": 3.5}, {"branch": 3, "at": "q = (1/5, 1/7, 0)", "equivalent_wavevectors": 4, "frequency_cm-1": 89, "speed_km_per_s": 7.0, "lifetime_ps": 11, "percent_of_heat": 3.2}, {"branch": 3, "at": "q = (0, 0, 1/5)", "equivalent_wavevectors": 2, "frequency_cm-1": 47, "speed_km_per_s": 4.7, "lifetime_ps": 39, "percent_of_heat": 3.2}, {"branch": 2, "at": "q = (1/5, 0, 0)", "equivalent_wavevectors": 2, "frequency_cm-1": 40, "speed_km_per_s": 4.1, "lifetime_ps": 45, "percent_of_heat": 2.8}, {"branch": 2, "at": "q = (0, 0, 1/5)", "equivalent_wavevectors": 2, "frequency_cm-1": 40, "speed_km_per_s": 4.0, "lifetime_ps": 46, "percent_of_heat": 2.8}, {"branch": 2, "at": "q = (0, 1/7, 1/5)", "equivalent_wavevectors": 4, "frequency_cm-1": 47, "speed_km_per_s": 3.7, "lifetime_ps": 28, "percent_of_heat": 2.3}], "heat_capacity_weighted_anharmonic_linewidth_percent_of_frequency": 1.7, "cubic_forces_at_classical_thermal_displacements_percent_of_harmonic": 12, "four_phonon_percent_of_heat_carrying_phonons_scattering": 12, "tunnelling_percent_of_conductivity": 6}, "structure": {"cell": {"a": 7.194, "b": 6.029, "c": 7.07}, "sites": [["Ge", "4c", 0.127, 0.25, 0.2471], ["P", "4c", 0.3718, 0.25, 0.6191], ["O", "4c", 0.0514, 0.25, 0.9986], ["O", "4c", 0.1985, 0.25, 0.4945], ["O", "8d", 0.13, 0.5514, 0.2538], ["F", "4c", 0.3785, 0.25, 0.1622]], "relaxed_in": "r²SCAN", "starting_structure": "a guess, made by putting other elements into another crystal's structure, and relaxing or resizing it with learned potentials"}, "ground_state": {"method": "r²SCAN", "program": "dft", "energy_above_hull_meV_per_atom": 0, "magnetic_order": "none"}, "notes_on_the_results": {"notes": ["The conductivity would be 15% higher without four-phonon scattering, and unchanged in the relaxation-time approximation.", "Our own correction for the longest sound waves, which phono3py's mesh samples poorly, gives 16% of the conductivity.", "The grains' walls are taken to scatter every phonon. The conductivity in grains includes 0.51 W/(m K) of tunnelling, which was calculated again with the walls' scattering added to the modes' widths. The values by axis within one grain include tunnelling.", "Tunnelling isn't calculated again for the mean values without four-phonon scattering and with one isotope of each element, but is held at 0.50 W/(m K).", "By the fitted force constants, the lowest optical mode at Γ is 66 cm⁻¹, with 59% of its kinetic energy on O (34% on O3 and 16% on O1), 22% on Ge and 16% on F; and the lowest mode of the waves that double the cell, at q = (1/2, 0, 1/2), is 53 cm⁻¹, moving the atoms mostly along b, with 42% of its kinetic energy on O (24% on O3 and 10% on O1), 34% on Ge, 14% on F and 10% on P. A mode can be low because its atoms are heavy, so these shares needn't show which atom is held most loosely.", "A separate calculation of its harmonic spectrum, by frozen waves, found no imaginary mode at its own wavevectors."]}, "run_times": {"this_property": ["Drawing of randomly displaced supercells: 2 s on 4 vCPUs (AMD EPYC).", "r²SCAN single point, 54 runs: from 8 s (84 atoms, 4 k-points) to 34 s (140 atoms, 2×2×2 k-mesh) on 16 vCPUs, summing to 12 min.", "r²SCAN DFPT permittivity and Born charges with their ground state (28 atoms, 36 k-points, further k-points of its own for the field's response): 19 s on 16 vCPUs (AMD EPYC).", "phono3py and FourPhonon, phonon Boltzmann transport with three-phonon scattering and randomly sampled four-phonon processes, after a fit of force constants to given forces (28 atoms, 175 three-phonon q-points): 8.7 min on 16 vCPUs (AMD EPYC).", "Together these used 5.7 vCPU-hours."]}}